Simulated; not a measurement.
{"series": "Ordered monolayers: R = dodecyl; bare Cu(100); 3.94 molecules per nm²", "what_changes": "the head", "about": "These values are gathered from the members' own records, and the series may have further members that aren't given here. A pair of members is compared in the methods that have both. The methods disagree on it if two put it in opposite orders, each by more than any stated margin, and it's otherwise too close to tell if one is within that margin. Signs are counted likewise. A percentage is null where the mean size is within the margin. Agreement between methods doesn't show that they're right.", "quantities": [{"quantity": "the energy of the equation, per molecule, in eV", "methods_and_checks": ["Plane-wave PAW DFT in VASP 6.6.1, at 0 K with no vibrations. rev-vdW-DF2 relaxed the structures, and r²SCAN+rVV10, optB88-vdW and BEEF-vdW are single points on those. These calculations missed our marks against measured monolayers, as their changes of work function are off by 69 to 87%, mostly too negative, and their energies are unchecked. A second, harder search of 55 random layers found a packing over 0.1 eV lower for 3 of them, by up to 0.3 eV (16%). It moved their changes of work function, which depend strongly on the packing, by about 0.14 eV (12%) on average, and by up to 1.6 eV."], "members": [{"member": "R–COOH → RCOO* + ½ H₂", "rev-vdW-DF2": -1.87, "r²SCAN+rVV10": -2.19, "optB88-vdW": -2.38, "BEEF-vdW": -1.33}, {"member": "R–C≡CH → RCC* + ½ H₂", "rev-vdW-DF2": -2.03, "r²SCAN+rVV10": -2.4, "optB88-vdW": -2.34, "BEEF-vdW": -1.26}, {"member": "R–OH → RO* + ½ H₂", "rev-vdW-DF2": -1.33, "r²SCAN+rVV10": -1.55, "optB88-vdW": -1.78, "BEEF-vdW": -0.82}, {"member": "R–PO(OH)₂ → RPO₃* + H₂", "rev-vdW-DF2": -2.2, "r²SCAN+rVV10": -2.61, "optB88-vdW": -2.73, "BEEF-vdW": -1.68}, {"member": "R–PO(OH)₂ → RPO₃H* + ½ H₂", "rev-vdW-DF2": -2.52, "r²SCAN+rVV10": -2.86, "optB88-vdW": -3.08, "BEEF-vdW": -1.88}, {"member": "R–SH → RS* + ½ H₂", "rev-vdW-DF2": -2.41, "r²SCAN+rVV10": -2.7, "optB88-vdW": -2.76, "BEEF-vdW": -1.8}, {"member": "R–SO₃H → RSO₃* + ½ H₂", "rev-vdW-DF2": -2.25, "r²SCAN+rVV10": -2.61, "optB88-vdW": -2.77, "BEEF-vdW": -1.85}], "agreement": {"margin": 0.1, "all methods": {"on_each_member's_sign": {"agree": 7, "disagree": 0}, "on_each_pair's_order": {"agree": 15, "disagree": 0, "too_close_to_tell": 6}}, "r²SCAN+rVV10 against rev-vdW-DF2": {"on_each_member's_sign": {"agree": 7, "disagree": 0}, "on_each_pair's_order": {"agree": 18, "disagree": 0, "too_close_to_tell": 3}, "mean_difference": -0.33, "mean_absolute_difference_as_percent_of_the_mean_size": 15.8, "mean_absolute_difference_in_changes_between_members_as_percent_of_their_mean_size": 15.8}, "optB88-vdW against rev-vdW-DF2": {"on_each_member's_sign": {"agree": 7, "disagree": 0}, "on_each_pair's_order": {"agree": 17, "disagree": 0, "too_close_to_tell": 4}, "mean_difference": -0.461, "mean_absolute_difference_as_percent_of_the_mean_size": 22.1, "mean_absolute_difference_in_changes_between_members_as_percent_of_their_mean_size": 24.2}, "BEEF-vdW against rev-vdW-DF2": {"on_each_member's_sign": {"agree": 7, "disagree": 0}, "on_each_pair's_order": {"agree": 16, "disagree": 0, "too_close_to_tell": 5}, "mean_difference": 0.57, "mean_absolute_difference_as_percent_of_the_mean_size": 27.3, "mean_absolute_difference_in_changes_between_members_as_percent_of_their_mean_size": 30.0}}}, {"quantity": "the change of work function, in eV", "methods_and_checks": ["Plane-wave PAW DFT in VASP 6.6.1, at 0 K with no vibrations. rev-vdW-DF2 relaxed the structures, and r²SCAN+rVV10, optB88-vdW and BEEF-vdW are single points on those. These calculations missed our marks against measured monolayers, as their changes of work function are off by 69 to 87%, mostly too negative, and their energies are unchecked. A second, harder search of 55 random layers found a packing over 0.1 eV lower for 3 of them, by up to 0.3 eV (16%). It moved their changes of work function, which depend strongly on the packing, by about 0.14 eV (12%) on average, and by up to 1.6 eV."], "members": [{"member": "R–COOH → RCOO* + ½ H₂", "rev-vdW-DF2": -0.9, "r²SCAN+rVV10": -0.94, "optB88-vdW": -0.85, "BEEF-vdW": -0.73}, {"member": "R–C≡CH → RCC* + ½ H₂", "rev-vdW-DF2": -1.55, "r²SCAN+rVV10": -1.59, "optB88-vdW": -1.51, "BEEF-vdW": -1.44}, {"member": "R–OH → RO* + ½ H₂", "rev-vdW-DF2": -0.67, "r²SCAN+rVV10": -0.67, "optB88-vdW": -0.63, "BEEF-vdW": -0.5}, {"member": "R–PO(OH)₂ → RPO₃* + H₂", "rev-vdW-DF2": -0.08, "r²SCAN+rVV10": -0.01, "optB88-vdW": 0.0, "BEEF-vdW": 0.18}, {"member": "R–PO(OH)₂ → RPO₃H* + ½ H₂", "rev-vdW-DF2": -1.4, "r²SCAN+rVV10": -1.43, "optB88-vdW": -1.31, "BEEF-vdW": -1.23}, {"member": "R–SH → RS* + ½ H₂", "rev-vdW-DF2": -1.5, "r²SCAN+rVV10": -1.54, "optB88-vdW": -1.46, "BEEF-vdW": -1.34}, {"member": "R–SO₃H → RSO₃* + ½ H₂", "rev-vdW-DF2": -1.96, "r²SCAN+rVV10": -2.02, "optB88-vdW": -1.88, "BEEF-vdW": -1.77}], "agreement": {"margin": 0.3, "all methods": {"on_each_member's_sign": {"agree": 6, "disagree": 0, "too_close_to_tell": 1}, "on_each_pair's_order": {"agree": 17, "disagree": 0, "too_close_to_tell": 4}}, "r²SCAN+rVV10 against rev-vdW-DF2": {"on_each_member's_sign": {"agree": 6, "disagree": 0, "too_close_to_tell": 1}, "on_each_pair's_order": {"agree": 17, "disagree": 0, "too_close_to_tell": 4}, "mean_difference": -0.02, "mean_absolute_difference_as_percent_of_the_mean_size": 3.5, "mean_absolute_difference_in_changes_between_members_as_percent_of_their_mean_size": 6.0}, "optB88-vdW against rev-vdW-DF2": {"on_each_member's_sign": {"agree": 6, "disagree": 0, "too_close_to_tell": 1}, "on_each_pair's_order": {"agree": 17, "disagree": 0, "too_close_to_tell": 4}, "mean_difference": 0.06, "mean_absolute_difference_as_percent_of_the_mean_size": 5.2, "mean_absolute_difference_in_changes_between_members_as_percent_of_their_mean_size": 3.4}, "BEEF-vdW against rev-vdW-DF2": {"on_each_member's_sign": {"agree": 6, "disagree": 0, "too_close_to_tell": 1}, "on_each_pair's_order": {"agree": 17, "disagree": 0, "too_close_to_tell": 4}, "mean_difference": 0.176, "mean_absolute_difference_as_percent_of_the_mean_size": 15.3, "mean_absolute_difference_in_changes_between_members_as_percent_of_their_mean_size": 6.4}}}]}